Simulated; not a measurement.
{"property": "segregation of a dopant, solute or vacancy to a planar fault", "host": "TiN", "host_structure": "rock-salt", "fault": "coherent twin boundary through the cations on (1 1 1)", "guest": "Ga on a site of Ti", "series": ["Guests on sites of Ti at the coherent twin boundary through the cations on (1 1 1) in rock-salt TiN"], "definition": "A segregation energy is that of the cell with the guest at a site, less that with it at the reference, 7.4 Å from the fault's middle. A negative one means that the fault binds the guest. The crystal is mirrored across the boundary.", "method": "r²SCAN, with plane waves and PAW, in a fixed periodic cell of 252 sites, in which the faults lie 17 Å apart and the guest 9.0 Å from its images. The learned potential PET-MAD, which knows no charge, relaxed 12 starts, with the guest or its neighbours pushed off each site. r²SCAN relaxed every atom, from each ideal site, keeping each start's symmetry. The plane waves faded out smoothly about a cutoff of 510 eV, with Gaussian smearing of 0.2 eV, and energies are taken to zero width. It was relaxed on 3×3×1 k-points, and its energy is on 8×8×2. The DFT code's search for lower electronic states ran on each final structure, on the coarser mesh, and included magnetic ones. PBEsol and RPBE repeated the main sites as single points on r²SCAN's structures, at 480 and 480 eV. The structures were scaled by 0.993 for PBEsol and 1.010 for RPBE, which brings the pure host to that functional's own volume. There is no spin–orbit coupling, and no vibration or temperature. Neighbours are listed out to 2.58 Å, or to 1.22 times the nearest one's distance if that is more. The guest was also pushed 0.3 Å and relaxed again, at the twin's own site along the normal and both ways in the plane, and at the farthest site along the normal.", "known_errors": "These segregation energies haven't been checked against measurements. Wider or longer cells, or denser k-meshes, moved the energies of ten substitutional solutes in nonmagnetic elemental metals by 0.005 eV (5%) on average, and at most by 0.02. Larger cells weren't tried in compounds. A search with three times the starts and no symmetry changed one of 13 cases drawn at random, none of them an interstitial, by over 0.01 eV. That was Ni in TiN, by 0.06, which can leave its site in several directions. A metal's expansion is an estimate, corrected by the finer mesh's stress and a guessed stiffness, and can differ by 0.05 Å from its relaxed structure's.", "segregation_energy_on_the_site_nearest_the_fault's_middle_eV": {"r2SCAN": 0.839, "PBEsol": 0.735, "RPBE": 0.675}, "agreement": "The methods agree on the sign. They span 0.164, or 22% of their mean size.", "lowest_site_near_the_fault": {"height_ang": -2.48, "segregation_energy_eV": {"r2SCAN": -0.111, "PBEsol": -0.105, "RPBE": -0.095}}, "sites": [{"height_ang": 0.0, "segregation_energy_eV": {"r2SCAN": 0.839, "PBEsol": 0.735, "RPBE": 0.675}, "r2SCAN": {"without_the_guest": {"neighbours_ang": "6 N at 2.159", "bader_charge_e": 1.68}, "neighbours_ang": "6 N at 2.157", "move_off_the_site_ang": 0.0, "bader_charge_e": 1.59, "segregation_on_the_coarser_mesh_eV": 0.75}}, {"height_ang": -2.48, "segregation_energy_eV": {"r2SCAN": -0.111, "PBEsol": -0.105, "RPBE": -0.095}, "r2SCAN": {"without_the_guest": {"neighbours_ang": "3 N at 2.096, 3 N at 2.116", "bader_charge_e": 1.88}, "neighbours_ang": "3 N at 2.064, 3 N at 2.106", "move_off_the_site_ang": 0.0, "bader_charge_e": 1.77, "segregation_on_the_coarser_mesh_eV": -0.14}}, {"height_ang": -4.94, "segregation_energy_eV": {"r2SCAN": 0.001}, "r2SCAN": {"without_the_guest": {"neighbours_ang": "3 N at 2.113, 3 N at 2.126", "bader_charge_e": 1.82}, "neighbours_ang": "6 N at 2.090", "move_off_the_site_ang": 0.02, "bader_charge_e": 1.76, "segregation_on_the_coarser_mesh_eV": -0.035}}, {"height_ang": -7.37, "role": "the reference", "stands_at_eV": 0.0, "r2SCAN": {"without_the_guest": {"neighbours_ang": "3 N at 2.111, 3 N at 2.120", "bader_charge_e": 1.83}, "neighbours_ang": "3 N at 2.083, 3 N at 2.094", "move_off_the_site_ang": 0.02, "bader_charge_e": 1.76}}], "change_in_the_fault's_energy_for_each_percent_of_those_sites_mJ_per_m2": {"about": "It's an estimate for dilute guests spread at random, with no segregation. One part sums the energies on the 3 atomic planes of Ti nearest the fault, and is uncertain by about 0.3, from the reference alone. The other is from the fault's own stress, as each per cent changes the lattice by +0.007%, taken as alike along all axes.", "r2SCAN": 13.2, "its_parts": {"from_the_sites": 12.7, "from_the_lattice": 0.5}}, "relaxation_volume_at_the_reference_from_the_cell's_pressure_r2SCAN_ang3": 0.4, "clean_fault_r2SCAN": {"energy_mJ_per_m2": 437, "expansion_along_the_normal_ang": 0.09, "volume_for_each_site_ang3": 9.53}, "perfect_crystal_r2SCAN": {"space_group": "Fm-3m (225)", "unstrained_cell_to_which_the_indices_refer": {"a_ang": 4.232, "b_ang": 4.232, "c_ang": 4.232, "alpha": 90.0, "beta": 90.0, "gamma": 90.0}, "bulk_modulus_at_fixed_shape_and_sites_GPa": 296}, "structures_r2SCAN": {"about": "The atoms are those nearest the guest, in Å from it, with z along the fault's normal.", "cell_ang": [[8.978, 0.0, 0.0], [-4.489, 7.775, 0.0], [0.0, 0.0, 34.388]], "at_a_height_of_0.0_ang": ["Ga 0.000 0.000 0.000", "N -1.490 -0.860 -1.301", "N -1.490 -0.860 1.301", "N 0.000 1.721 -1.301", "N 0.000 1.721 1.301", "N 1.490 -0.860 -1.301", "N 1.490 -0.860 1.301", "Ti 1.502 2.620 0.000", "Ti -1.517 -2.611 0.000", "Ti 3.020 -0.009 0.000", "Ti 1.518 -2.611 0.000", "Ti -3.020 -0.009 0.000", "Ti -1.502 2.620 0.000", "Ti 1.499 0.866 -2.507", "Ti 1.499 0.866 2.507", "Ti 0.000 -1.731 -2.507", "Ti 0.000 -1.731 2.507", "Ti -1.499 0.866 -2.507", "Ti -1.499 0.866 2.507", "N 0.000 -3.452 -1.294", "N 0.000 -3.452 1.294", "N -2.989 1.726 -1.294", "N -2.989 1.726 1.294", "N 2.989 1.726 -1.294", "N 2.989 1.726 1.294", "N 0.000 0.000 -3.721", "N 0.000 0.000 3.721"], "at_the_reference": ["Ga 0.000 0.000 0.000", "N -1.478 -0.853 -1.193", "N 0.000 1.707 -1.193", "N 1.478 -0.853 -1.193", "N 1.475 0.851 1.219", "N 0.000 -1.703 1.219", "N -1.475 0.851 1.219", "Ti 1.508 0.871 -2.455", "Ti 0.000 -1.742 -2.455", "Ti -1.508 0.871 -2.455", "Ti -1.501 -0.867 2.469", "Ti 0.000 1.733 2.469", "Ti 1.501 -0.867 2.469", "Ti 1.509 2.614 0.022", "Ti -1.509 -2.614 0.022", "Ti 3.019 0.000 0.022", "Ti 1.509 -2.614 0.022", "Ti -3.019 0.000 0.022", "Ti -1.509 2.614 0.022", "N 0.000 0.000 -3.648", "N 2.992 1.727 -1.207", "N 0.000 -3.455 -1.207", "N -2.992 1.727 -1.207", "N 2.992 -1.728 1.236", "N 0.000 3.455 1.236", "N -2.992 -1.728 1.236", "N 0.000 0.000 3.690"]}, "run_times": ["r²SCAN relaxation of the perfect crystal, in the DFT code (2 atoms): 21 s on 8 vCPUs (AMD EPYC).", "a search of a boundary's structures on the learned potential PET-MAD (28 atoms): 35 s on 16 vCPUs (Intel Xeon).", "r²SCAN relaxation of a fault, with single points of it and of the perfect crystal, in the DFT code (28 atoms): 541 s on 16 vCPUs (AMD EPYC).", "a search of a guest's sites and forms on the learned potential PET-MAD (252 atoms): 83 s on 16 vCPUs (AMD EPYC).", "r²SCAN runs of the wide cell without a guest, in the DFT code, 2 runs (252 atoms): 187 to 843 s each on 16 vCPUs (AMD EPYC, Intel Xeon).", "r²SCAN relaxation and single point of a guest at one site, in the DFT code, 8 runs (252 atoms): 1,103 to 4,328 s each on 32 vCPUs (AMD EPYC, Intel Xeon).", "PBEsol search for the perfect crystal's volume, in the DFT code (2 atoms): 8 s on 8 vCPUs (AMD EPYC).", "PBEsol single points on r²SCAN's structures, in the DFT code, 3 runs (252 atoms): 853 to 2,627 s each on 16 vCPUs (AMD EPYC, Intel Xeon).", "RPBE search for the perfect crystal's volume, in the DFT code (2 atoms): 6 s on 8 vCPUs (AMD EPYC).", "RPBE single points on r²SCAN's structures, in the DFT code, 3 runs (252 atoms): 911 to 2,316 s each on 16 vCPUs (AMD EPYC, AMD EPYC 9755, Intel Xeon)."]}